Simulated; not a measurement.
{"material": "amorphous Si₈₅Sc₉Ta₆ oxynitride with 18% N", "family": "silicate, aluminate and oxynitride glasses", "design": {"Al": 0, "Mg": 0, "Sr": 0, "La": 0, "Y": 0, "Sc": 9, "Ta": 6, "Ti": 0, "nitrogen": 18}, "nominal_atomic_percent": {"Si": 30.13, "Sc": 3.19, "Ta": 2.13, "O": 52.93, "N": 11.62}, "method": "One small cell of this glass, which a learned potential quenched from the melt. r²SCAN in the DFT code relaxed the atoms without spin, in a cell whose volume the potential had set, and HSE06 was run on the result. A gap lies between a cell's highest filled and lowest empty levels at Γ, so tail and defect states count. The formation energy is from the elements' crystals and O₂ and N₂ molecules, with no correction. The quench is many orders of magnitude faster than any real melt's, and the glass has no hydrogen or pores, so a deposited film may be denser or lighter. This composition may crystallise, unmix or lose nitrogen when it is really melted.", "check_against_measurements": "None of these values has been checked against measurements.", "atoms_in_the_cell": {"N": 9, "O": 42, "Sc": 3, "Si": 23, "Ta": 2}, "shows_crystalline_order": false, "formation_energy_ev_per_atom": -2.627, "r2scan_gap_ev": 3.313, "hse06_gap_ev": 4.488, "relaxation": {"converged": true, "steps": 8, "energy_change_ev": -0.147, "largest_force_left_ev_per_angstrom": 0.042}, "structure_from_the_learned_potential": {"cubic_cell_side_angstrom": 10.311, "positions_angstrom": {"N": [[3.681, 8.854, 1.745], [0.115, 1.013, 1.313], [9.096, 5.317, 7.183], [8.645, 2.848, 2.319], [3.944, 8.946, 4.197], [7.299, 2.226, 8.587], [2.501, 2.196, 0.569], [5.818, 0.331, 2.545], [3.978, 5.777, 7.315]], "O": [[9.748, 1.111, 4.068], [2.09, 7.088, 3.335], [6.771, 6.535, 7.98], [9.295, 7.519, 8.589], [5.097, 2.23, 0.002], [3.808, 10.256, 9.818], [7.314, 0.631, 0.47], [8.415, 4.524, 4.576], [6.927, 3.663, 0.658], [8.309, 5.34, 9.745], [5.888, 8.816, 0.329], [10.102, 6.691, 4.652], [1.674, 6.843, 8.372], [5.346, 1.732, 6.478], [3.067, 0.515, 6.04], [3.712, 3.682, 2.483], [9.125, 10.306, 9.168], [5.616, 4.306, 8.691], [3.24, 3.22, 6.141], [10.236, 2.994, 5.809], [3.288, 1.123, 3.007], [0.796, 1.545, 8.921], [6.948, 6.647, 4.284], [3.459, 8.375, 6.925], [10.218, 8.583, 3.093], [3.82, 5.211, 4.697], [4.431, 6.347, 2.56], [6.197, 4.754, 6.11], [1.195, 2.794, 2.918], [7.938, 8.824, 1.936], [1.585, 5.235, 6.042], [9.034, 5.819, 2.021], [7.849, 1.665, 5.865], [0.095, 3.524, 0.203], [0.981, 9.259, 8.258], [6.861, 10.286, 7.867], [0.582, 8.074, 0.248], [3.453, 1.946, 8.299], [5.995, 4.28, 3.495], [1.479, 8.78, 5.278], [10.024, 0.562, 6.682], [3.908, 7.635, 9.426]], "Sc": [[8.514, 7.261, 3.252], [6.655, 2.361, 2.233], [9.87, 9.363, 1.26]], "Si": [[3.132, 4.837, 6.107], [0.536, 7.847, 8.975], [10.059, 1.957, 2.694], [6.248, 3.152, 9.575], [4.237, 10.098, 2.898], [9.47, 1.608, 5.587], [3.235, 7.174, 8.005], [0.831, 2.048, 0.161], [2.656, 2.436, 2.271], [4.445, 4.884, 3.274], [0.876, 7.81, 4.138], [3.565, 7.687, 2.99], [3.678, 1.552, 9.83], [0.121, 0.285, 8.196], [3.735, 1.818, 6.729], [5.669, 5.42, 7.508], [6.799, 1.456, 7.069], [4.262, 8.831, 0.143], [6.685, 9.721, 1.422], [8.357, 6.196, 8.367], [7.637, 0.625, 9.177], [6.922, 5.092, 4.692], [3.021, 9.241, 5.631]], "Ta": [[10.001, 4.905, 5.707], [8.848, 4.326, 0.969]]}}, "structure_relaxed_by_dft": {"cubic_cell_side_angstrom": 10.311, "positions_angstrom": {"N": [[3.647, 8.878, 1.755], [0.096, 0.986, 1.315], [9.101, 5.242, 7.2], [8.627, 2.827, 2.32], [3.923, 8.966, 4.205], [7.286, 2.177, 8.586], [2.492, 2.165, 0.599], [5.833, 0.302, 2.527], [4.001, 5.808, 7.317]], "O": [[9.718, 1.067, 4.065], [2.067, 7.106, 3.381], [6.798, 6.538, 7.959], [9.313, 7.533, 8.484], [5.097, 2.282, 10.31], [3.89, 10.283, 9.852], [7.282, 0.556, 0.433], [8.401, 4.568, 4.567], [6.969, 3.661, 0.622], [8.388, 5.407, 9.755], [5.875, 8.726, 0.367], [10.064, 6.73, 4.717], [1.674, 6.863, 8.328], [5.342, 1.695, 6.505], [3.042, 0.541, 6.048], [3.642, 3.732, 2.502], [9.146, 10.288, 9.194], [5.653, 4.291, 8.634], [3.284, 3.238, 6.142], [10.221, 2.975, 5.775], [3.334, 1.158, 3.018], [0.788, 1.56, 8.927], [6.918, 6.668, 4.229], [3.467, 8.409, 6.943], [10.213, 8.588, 3.131], [3.806, 5.266, 4.708], [4.405, 6.381, 2.563], [6.191, 4.787, 6.08], [1.17, 2.765, 2.931], [7.964, 8.782, 1.912], [1.582, 5.228, 6.064], [9.118, 5.769, 2.069], [7.823, 1.666, 5.831], [0.112, 3.52, 0.256], [0.998, 9.289, 8.241], [6.937, 10.24, 7.816], [0.569, 8.065, 0.197], [3.438, 1.951, 8.317], [5.954, 4.293, 3.483], [1.474, 8.796, 5.313], [9.977, 0.557, 6.69], [3.877, 7.653, 9.438]], "Sc": [[8.531, 7.226, 3.264], [6.684, 2.341, 2.202], [9.911, 9.319, 1.292]], "Si": [[3.131, 4.858, 6.119], [0.541, 7.866, 8.92], [10.04, 1.92, 2.7], [6.266, 3.153, 9.542], [4.243, 10.106, 2.904], [9.446, 1.599, 5.576], [3.237, 7.197, 8.005], [0.826, 2.028, 0.175], [2.648, 2.449, 2.297], [4.408, 4.919, 3.281], [0.853, 7.819, 4.189], [3.524, 7.713, 3.001], [3.691, 1.571, 9.852], [0.108, 0.295, 8.197], [3.739, 1.826, 6.745], [5.687, 5.44, 7.485], [6.807, 1.417, 7.064], [4.26, 8.83, 0.159], [6.688, 9.656, 1.42], [8.38, 6.203, 8.344], [7.648, 0.581, 9.157], [6.903, 5.119, 4.656], [3.012, 9.262, 5.647]], "Ta": [[9.988, 4.89, 5.711], [8.869, 4.342, 0.961]]}}, "run_times": ["a learned potential's quench at 7 K/ps in LAMMPS, 4 melts to a run, 4 runs (400 to 403 atoms): 4,256 to 4,363 s each on 4 vCPUs (AMD EPYC).", "a learned potential's quench of 6 small cells in LAMMPS (79 atoms): 202 s on 4 vCPUs (AMD EPYC).", "r²SCAN relaxation, 6 runs (79 to 82 atoms): 43 to 131 s each on 16 vCPUs (AMD EPYC, Intel Xeon).", "r²SCAN single point, 6 runs (79 to 82 atoms): 9 to 15 s each on 16 vCPUs (AMD EPYC, Intel Xeon).", "HSE06 single point, 6 runs (79 to 82 atoms): 13 to 27 s each on 16 vCPUs (AMD EPYC, Intel Xeon)."]}